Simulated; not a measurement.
{"formula": "K6BaO4", "space_group": "P6_3mc", "property": "orbital make-up of the electronic states", "method": {"name": "r²SCAN, with Löwdin's projections of the states", "program": "our DFT code", "known_error": "In our tests on 61 crystals, our DFT code and VASP agreed within 0.05 eV on a centre and 1 point on a share nine times in ten, but another choice of orbitals often changes a share by 10 to 60% of itself, and typically moves a centre by 0.1 eV, or by 0.3 for an early metal's d and 0.7 for a metal's p."}, "notes": ["Our DFT code projects the states on free atoms' orbitals, made orthogonal by Löwdin's method, and our own script averages over energy, so counts and shares are approximate.", "A shell's centre is the mean energy of the middle 80% of its filled states, over all its element's atoms, and its marks are the means around their 10% and 90% points. Its count includes its share of the bonds, so a formally empty shell has one too.", "What a shell has below the lowest energy that is counted, as in the 2s bands of N, O and F, is left out, so its count can be short.", "Energies are from the valence-band top, and states are counted down to −12 eV, or −17 for K 3p and Ba 5p. A shell may have gaps between its marks, so its centre is a mean and needn't be a level. Weight in a distant band can pull a mark far out, and the centre too.", "The shares of the highest filled and the lowest empty state are means over any states that are degenerate with them. Those within 0.3 eV can differ, since a flatter band nearby can outweigh that state.", "The empty d shell of Ba is projected on for the shares, and not for the counts.", "The d shell of Ba is wide enough to take in part of the neighbours' states, so its weight in the filled states can be too high.", "These states are calculated without spin–orbit coupling, which would split Ba 5p.", "The remaining notes are on the crystal's structure and ground state.", "The gap in r²SCAN is typically 20 to 30% too narrow, by our tests."], "caution": "Some of these results are doubtful; see the notes after them.", "values": {"filled_shells": {"K 3p": {"electrons_per_atom": 6.0, "centre_eV": -13.57, "lower_mark_eV": -14.0, "upper_mark_eV": -13.2}, "Ba 5p": {"electrons_per_atom": 5.9, "centre_eV": -10.67, "lower_mark_eV": -12.2, "upper_mark_eV": -9.9}, "O 2p": {"electrons_per_atom": 5.4, "centre_eV": -0.57, "lower_mark_eV": -1.1, "upper_mark_eV": -0.1}}, "shares_within_0.3_eV_of_the_valence_band_top_percent": {"O 2p": 89, "Ba 5d": 1, "the rest": 9}, "shares_within_0.3_eV_of_the_conduction_band_bottom_percent": {"O 2p": 7, "Ba 5d": 1, "the rest": 93}, "shares_of_the_highest_filled_state_percent": {"O 2p": 91, "Ba 5d": 1, "the rest": 8}, "shares_of_the_lowest_empty_state_percent": {"O 2p": 4, "the rest": 96}}, "structure": {"cell": {"a": 9.074, "c": 6.768}, "sites": [["K", "6c", 0.1358, 0.8642, 0], ["K", "6c", 0.461, 0.539, 0.3282], ["Ba", "2b", "1/3", "2/3", 0.7287], ["O", "2b", "1/3", "2/3", 0.0926], ["O", "6c", 0.1833, 0.8167, 0.6028]], "relaxed_in": "r²SCAN", "starting_structure": "a guess, made by putting other elements into another crystal's structure, and relaxing or resizing it with learned potentials"}, "ground_state": {"method": "r²SCAN", "program": "our DFT code", "energy_above_hull_meV_per_atom": 32, "magnetic_order": "none"}, "notes_on_the_results": {"notes": ["The highest energy at which K 3p holds most of the states is −13.07 eV, and the next band begins 2.30 eV above that. The highest energy at which Ba 5p holds most of the states is −10.52 eV, and the next band begins 9.30 eV above that.", "The rest of the states lies in shells that aren't named, such as most elements' outer s, or in no orbital, as between the atoms. At the conduction-band bottom it is so large that the named shells are a poor description. Most metals' empty p shells aren't projected on, so their neighbours' counts and shares take in part of that weight.", "The remaining notes are on the crystal's structure and ground state.", "Another structure of this formula, one built by analogy in space group P4_2/nmc, lies 32 meV per atom below the crystal."]}, "run_times": {"this_property": ["Our DFT code, r²SCAN single point with density of states, 2 runs (22 atoms, 4×4×4 k-mesh, 392-point k-mesh for the density of states): 82 s to 2.4 min each on 16 vCPUs (Intel Xeon).", "Of these, the runs added for the analysis of the shells (methods run: r²SCAN) used 22 vCPU-minutes.", "Of these, the runs added for the analysis of the band edges (methods run: r²SCAN) used 38 vCPU-minutes.", "A calculation may also rest on runs that weren't added for it."]}}